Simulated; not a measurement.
{"material": "P2₁/c MoO₂(010) on Fm-3m ZrO₂(111)", "family": "metals on semiconductors and insulators", "design": {"substrate": "ZrO2 Fm-3m", "film": "MoO2", "fit": 1}, "method": "One abrupt interface between two stoichiometric slabs in vacuum, at 0 K, with the film strained to the substrate. Indices are on the axes of each space group's standard setting. Each crystal was relaxed beforehand in r²SCAN+rVV10 in VASP. The learned potential PET-MAD ranked its faces and endings, and with D3 chose the arrangement, and but for magnetic metals and some other magnets set the film's thinning and inner displacements and each slab's far face, which DFT holds as they are. r²SCAN+rVV10 in our DFT code (PAW, 480 eV, dipole correction) relaxed up to 6 Å on each side of the interface, and the same atoms of each slab alone, for up to three pairs of endings. The values are those of the pair with the highest work of separation less the cost of its two cuts, which is the potential's less what the bare slabs gain in DFT. Band edges are those of the unstrained bulk crystals in HSE06, plus any spin–orbit shift from r²SCAN in VASP, lined up by the atoms' potentials in each slab's middle, and followed to the interface along any field there.", "check_against_measurements": {"summary": "The barriers were compared with published measurements on 249 pairs, whatever face was measured and with a pair's two barriers related by its measured gap, and were 0.45 eV off for electrons and 0.53 for holes (root mean square), with the largest misses on wide gaps. Their differences between two substrates under one metal beat predicting none, though for electrons only narrowly without the gaps of over 5 eV, but those between two metals on one substrate didn't: they were 0.44 eV off against 0.38, though 70% of those measured at 0.2 eV or more had the right sign. The works were compared with those of 62 pairs, mostly from liquid drops on ceramics or glass and then raised by 28% (the median by which the solid metals' calculated surface energies exceed their liquids' measured surface tensions), and were 0.76 J/m² too high on average, most of all on nitrides, SiC and diamond, and their differences were worse than predicting none (1.04 against 0.54 J/m²). The dipole is unchecked. Where two metals' barriers were calculated to differ by 0.65 eV or more, the measured difference was typically a third of that, so a ranking of metals is the calculation's, and may not hold in real contacts. The 25 electron barriers that were calculated at 0.6 eV or less, with 1.5 eV or more for holes, were 0.5 eV too low on average. About a fifth of the library was added after this comparison: most of its magnets, ordered alloys and semimetals, every crystal of over 24 atoms, and those with Pr, Nd or a noble gas. Eleven electron barriers with those metals, seven of them Cr's, were then 0.77 eV off, or 0.43 without Cr on BN, which was 2.2 eV too low. Three more were stopped unfinished.", "properties": {"electron barrier": {"bar": "missed, with an error in a change of substrate of 0.63 eV, against a bar of 0.40 and 1.31 for predicting no change", "least_change_taken_as_resolved": "0.65 eV"}, "hole barrier": {"bar": "missed, with an error in a change of substrate of 0.80 eV, against a bar of 0.40 and 1.71 for predicting no change", "least_change_taken_as_resolved": "0.8 eV"}}, "failed": {"a barrier's change between two metals on one substrate": "an error of 0.44 eV, against a bar of 0.40 and 0.38 for predicting no change", "work of separation": "an error in a change of 1.04 J/m², against a bar of 0.45 and 0.54 for predicting no change"}}, "known_limit": "Against measurements of liquid metals on crystals with a gap, this method's works of separation did worse than predicting no change. They are those of ideal, clean faces, and can be many times the measured ones, above all on diamond, SiC and nitrides. Our DFT code often warns that a k-mesh, which is shifted off Γ, lacks the crystal's symmetry. For 107 bulk crystals with that warning, the HSE06 gaps were within 0.1 eV of VASP's. Its effect on the slabs is untested.", "warnings": ["MoO₂ is taken to have no magnetic order, and so has no spin here, whether or not r²SCAN would give it a moment.", "Nothing tests how far the two crystals would react in time, or whether this interface could be grown. Other faces, endings or oxygen contents can give very different values."], "caution": "Some of these results are doubtful; see the notes after them.", "substrate": {"formula": "ZrO2", "space_group": "Fm-3m", "lattice_lengths_A": [5.081, 5.081, 5.081], "face": "(111)", "cells_in_the_ending": 1, "outer_planes_before_relaxing": "O, Zr at 0.7 Å, O at 1.5 Å, O at 2.9 Å", "on_the_relaxed_bare_face": "each element's outermost atom lies at a depth of 0.0 Å for O and 0.8 Å for Zr", "hse06_gap_eV": 5.0, "r2scan_rvv10_gap_without_spin_orbit_coupling_eV": 3.89, "spin_orbit_coupling_included": true, "bare_ionisation_energy_eV": 7.88, "bare_electron_affinity_eV": 2.88}, "film": {"formula": "MoO2", "space_group": "P2_1/c", "lattice_lengths_A": [5.534, 4.865, 5.636], "face": "(010)", "cells_in_the_ending": 1, "outer_planes_before_relaxing": "O₂, Mo₂ at 1.1 Å, O₂ at 2.1 Å, O₂ at 2.5 Å", "on_the_relaxed_bare_face": "each element's outermost atom lies at a depth of 0.0 Å for O and 1.3 Å for Mo", "note": "The lattice lengths are the unstrained crystal's, and the bare levels the strained film's.", "bare_work_function_eV": 6.16}, "fit": "3 cells of MoO₂(010) on 7 of ZrO₂(111), with [10-1] along [2-31], in 78.2 Å² and 237 atoms; the film is strained by −0.6% and −2.7% in the plane and +2.0% along its normal", "values": {"electron_barrier_eV": 2.19, "hole_barrier_eV": 2.81, "work_of_separation_J_per_m2": 0.99, "shortest_distance_across_A": 1.8, "interface_dipole_eV": 1.08}, "standard_errors": {}, "definitions": {"electron_barrier_eV": "The substrate's conduction edge less the Fermi level.", "hole_barrier_eV": "The Fermi level less the substrate's valence edge.", "work_of_separation_J_per_m2": "The energy to part the interface into two relaxed slabs, with the film still strained.", "shortest_distance_across_A": "The shortest distance between an atom of the substrate and one of the film.", "interface_dipole_eV": "How far joining raises the film's levels against the substrate's, from where a common vacuum level puts them."}, "search": ["the learned potential PET-MAD, with D3's dispersion, relaxed 32 placings, and has a work of separation of 0.85 J/m² for this one", "ZrO₂ ends, before relaxing and in one cell of its face, in O, Zr at 0.7 Å, O at 1.5 Å, O at 2.9 Å", "MoO₂ ends, before relaxing and in one cell of its face, in O₂, Mo₂ at 1.1 Å, O₂ at 2.1 Å, O₂ at 2.5 Å"], "other_endings": [], "bonding": "shortest distance across 1.80 Å (Mo–O, the film's atom first); contacts within 1.17 times their covalent radii and 0.7 Å of both atoms' shortest: Mo–O 1.3 per nm² at 1.80 Å, O–Zr 5.1 per nm² at 2.28–2.60 Å", "structure": {"cell_A": [[-1.796, 9.334, 0.0], [-7.185, -6.223, 0.0], [0.0, 0.0, 48.0]], "symbols": "O Zr O O Zr O O Zr O O Zr O O Zr O O Zr O O Zr O O Zr O O Zr O O Zr O O Zr O O Zr O O Zr O O Zr O O Zr O O Zr O O Zr O O Zr O O Zr O O Zr O O Zr O O Zr O O Zr O O Zr O O Zr O O Zr O O Zr O O Zr O O Zr O O Zr O O Zr O O Zr O O Zr O O Zr O O Zr O O Zr O O Zr O O Zr O O Zr O O Zr O O Zr O O Zr O O Zr O O Zr O O Zr O O Zr O O Zr O O Zr O O Zr O O O Mo Mo O O O O Mo Mo O O O O Mo Mo O O O O Mo Mo O O O O Mo Mo O O O O Mo Mo O O O O Mo Mo O O O O Mo Mo O O O O Mo Mo O O O O Mo Mo O O O O Mo Mo O O O O Mo Mo O O O O Mo Mo O O O O Mo Mo O O O O Mo Mo O O", "substrate_atoms": 147, "positions_from_the_learned_potential_A": [[-5.39, -1.04, 7.35], [-5.39, -3.12, 8.14], [-3.59, -2.08, 8.88], [-5.39, -3.11, 10.29], [-3.6, -2.08, 11.04], [-5.39, -1.04, 11.77], [-3.59, -2.07, 13.24], [-5.39, -1.04, 13.97], [-5.39, -3.11, 14.7], [-5.39, -1.04, 16.17], [-5.39, -3.11, 16.9], [-3.59, -2.07, 17.64], [-5.39, -3.11, 19.1], [-3.59, -2.07, 19.84], [-5.39, -1.04, 20.57], [-3.6, -2.0, 22.08], [-5.39, -1.05, 22.8], [-5.21, -3.19, 23.58], [-5.42, -1.06, 24.89], [-5.3, -3.12, 25.68], [-3.67, -1.99, 26.46], [-7.18, 2.07, 7.35], [-7.19, -0.01, 8.14], [-5.39, 1.04, 8.88], [-7.18, -0.0, 10.29], [-5.39, 1.03, 11.04], [-7.18, 2.07, 11.77], [-5.39, 1.04, 13.24], [-7.19, 2.07, 13.97], [-7.19, 0.0, 14.7], [-7.19, 2.07, 16.17], [-7.19, 0.0, 16.9], [-5.39, 1.04, 17.64], [-7.19, 0.0, 19.1], [-5.39, 1.04, 19.84], [-7.19, 2.07, 20.57], [-5.46, 0.98, 22.13], [-7.23, 2.09, 22.74], [-7.41, -0.16, 23.68], [-7.22, 2.0, 24.84], [-7.27, -0.11, 25.76], [-5.44, 1.02, 26.26], [-3.59, 2.07, 7.35], [-3.59, -0.01, 8.14], [-1.79, 1.04, 8.88], [-3.59, -0.0, 10.29], [-1.8, 1.03, 11.04], [-3.59, 2.07, 11.77], [-1.8, 1.04, 13.24], [-3.59, 2.07, 13.97], [-3.59, 0.0, 14.7], [-3.59, 2.07, 16.17], [-3.59, 0.0, 16.9], [-1.8, 1.04, 17.64], [-3.59, 0.0, 19.1], [-1.8, 1.04, 19.84], [-3.59, 2.07, 20.57], [-1.8, 1.05, 22.04], [-3.61, 2.1, 22.82], [-3.57, 0.14, 23.63], [-3.61, 2.43, 25.03], [-3.66, 0.03, 25.78], [-1.81, 1.06, 26.15], [-5.39, 5.19, 7.35], [-5.39, 3.1, 8.14], [-3.59, 4.15, 8.88], [-5.39, 3.11, 10.29], [-3.6, 4.15, 11.04], [-5.39, 5.18, 11.77], [-3.59, 4.15, 13.24], [-5.39, 5.19, 13.97], [-5.39, 3.11, 14.7], [-5.39, 5.19, 16.17], [-5.39, 3.11, 16.9], [-3.59, 4.15, 17.64], [-5.39, 3.11, 19.1], [-3.59, 4.15, 19.84], [-5.39, 5.19, 20.57], [-3.6, 4.13, 22.02], [-5.32, 5.19, 22.8], [-5.44, 3.14, 23.44], [-5.11, 5.09, 25.16], [-5.57, 3.0, 25.61], [-4.82, 3.29, 27.69], [-7.18, -4.15, 7.35], [-1.8, 9.33, 8.14], [-7.18, 4.15, 8.88], [-8.98, 3.11, 10.29], [-7.19, 4.15, 11.04], [-7.18, -4.15, 11.77], [-7.19, 4.15, 13.24], [-7.19, -4.15, 13.97], [-0.0, 0.0, 14.7], [-7.19, -4.15, 16.17], [-0.0, 0.0, 16.9], [-7.19, 4.15, 17.64], [-0.0, 0.0, 19.1], [-7.19, 4.15, 19.84], [-7.19, -4.15, 20.57], [-7.22, 4.14, 22.02], [-7.16, -4.18, 22.7], [-0.04, -0.02, 23.5], [-7.12, -4.11, 24.79], [-1.8, 9.33, 25.66], [-7.23, 4.13, 26.23], [-1.79, 5.19, 7.35], [-1.8, 3.1, 8.14], [-7.18, -2.08, 8.88], [-1.8, 3.11, 10.29], [-7.19, -2.08, 11.04], [-1.8, 5.18, 11.77], [-7.19, -2.07, 13.24], [-1.8, 5.19, 13.97], [-1.8, 3.11, 14.7], [-1.8, 5.19, 16.17], [-1.8, 3.11, 16.9], [-7.19, -2.07, 17.64], [-1.8, 3.11, 19.1], [-7.19, -2.07, 19.84], [-1.8, 5.19, 20.57], [-7.1, -2.09, 22.05], [-1.84, 5.2, 22.69], [-1.77, 3.16, 23.45], [-2.06, 5.04, 25.41], [-1.59, 3.0, 25.51], [-7.08, -2.21, 26.43], [-1.79, -1.04, 7.35], [-3.59, 6.21, 8.14], [-1.79, 7.26, 8.88], [-3.59, 6.22, 10.29], [-1.8, 7.26, 11.04], [-1.8, -1.04, 11.77], [-1.8, 7.26, 13.24], [-1.8, -1.04, 13.97], [-3.59, 6.22, 14.7], [-1.8, -1.04, 16.17], [-3.59, 6.22, 16.9], [-1.8, 7.26, 17.64], [-3.59, 6.22, 19.1], [-1.8, 7.26, 19.84], [-1.8, -1.04, 20.57], [-1.79, 7.27, 22.01], [-1.81, -1.01, 22.77], [-3.54, 6.21, 23.48], [-1.85, -1.1, 24.92], [-3.61, 6.42, 25.81], [-1.76, 7.4, 26.43], [-5.63, -0.7, 40.65], [-2.81, -0.57, 40.38], [-7.96, 3.85, 39.29], [-1.48, 0.15, 39.21], [-4.88, -4.14, 38.43], [-4.08, 5.79, 38.35], [-4.05, -1.51, 37.92], [-3.05, 8.21, 37.86], [-5.0, -2.9, 36.83], [-4.41, 7.0, 36.77], [-6.34, -4.13, 35.89], [-5.34, 5.59, 35.77], [-5.36, -1.65, 35.42], [-2.75, -1.01, 35.34], [-8.0, 3.9, 34.38], [-1.4, 0.18, 34.31], [-6.65, 5.09, 33.41], [-4.05, 5.75, 33.31], [-4.05, -1.55, 32.93], [-3.04, 8.21, 32.82], [-4.97, -2.99, 31.94], [-4.4, 6.94, 31.88], [-6.4, -4.17, 30.92], [-5.32, 5.55, 30.83], [-5.31, -1.76, 30.42], [-2.71, -1.1, 30.36], [-7.92, 4.0, 29.48], [-1.44, 0.18, 29.43], [-4.9, -4.2, 28.6], [-3.77, 5.72, 28.1], [-0.24, 0.34, 40.65], [-6.4, 3.58, 40.38], [-2.57, 4.88, 39.29], [-5.07, 4.3, 39.21], [-1.29, 6.23, 38.43], [-5.87, 0.61, 38.35], [-7.65, 2.64, 37.92], [-4.85, 3.03, 37.86], [-8.59, 1.25, 36.83], [-6.2, 1.82, 36.77], [-2.75, 6.24, 35.89], [-7.14, 0.41, 35.77], [-1.76, 8.72, 35.42], [-6.34, 3.14, 35.34], [-2.61, 4.93, 34.38], [-4.99, 4.32, 34.31], [-1.26, 6.14, 33.37], [-5.84, 0.56, 33.25], [-7.63, 2.67, 32.91], [-4.87, 3.06, 32.79], [-8.58, 1.25, 31.93], [-6.2, 1.84, 31.83], [-2.72, 6.22, 30.89], [-7.13, 0.43, 30.76], [-1.74, 8.67, 30.35], [-6.33, 3.11, 30.17], [-2.55, 5.06, 29.46], [-4.94, 4.34, 29.1], [-1.12, 5.6, 28.27], [-5.59, -0.54, 28.11], [-3.83, 4.49, 40.65], [-1.01, 4.62, 40.38], [-4.37, -0.3, 39.29], [-6.87, -0.88, 39.21], [-3.09, 1.04, 38.43], [-0.49, 1.65, 38.35], [-2.26, 3.67, 37.92], [-6.64, -2.16, 37.86], [-3.2, 2.28, 36.83], [-0.81, 2.85, 36.77], [-4.55, 1.05, 35.89], [-1.75, 1.45, 35.77], [-3.56, 3.54, 35.42], [-0.96, 4.18, 35.34], [-4.41, -0.25, 34.38], [-6.79, -0.86, 34.31], [-3.07, 0.95, 33.34], [-0.48, 1.59, 33.29], [-2.29, 3.69, 32.91], [-6.67, -2.18, 32.82], [-3.22, 2.3, 31.88], [-0.84, 2.83, 31.87], [-4.55, 1.09, 30.77], [-1.8, 1.46, 30.72], [-3.53, 3.56, 30.29], [-0.93, 4.05, 30.26], [-4.34, -0.3, 29.54], [-6.82, -0.87, 29.49], [-3.04, 0.24, 28.21], [-0.14, 0.56, 28.03]], "relaxed_positions_A": [[-5.39, -1.04, 7.35], [-5.39, -3.12, 8.14], [-3.59, -2.08, 8.88], [-5.39, -3.11, 10.29], [-3.6, -2.08, 11.04], [-5.39, -1.04, 11.77], [-3.59, -2.07, 13.24], [-5.39, -1.04, 13.97], [-5.39, -3.11, 14.7], [-5.39, -1.04, 16.17], [-5.39, -3.11, 16.9], [-3.59, -2.07, 17.64], [-5.39, -3.11, 19.1], [-3.59, -2.07, 19.84], [-5.39, -1.04, 20.57], [-3.6, -2.01, 22.07], [-5.39, -1.06, 22.82], [-5.22, -3.18, 23.58], [-5.42, -1.06, 24.91], [-5.31, -3.12, 25.69], [-3.69, -2.02, 26.46], [-7.18, 2.07, 7.35], [-7.19, -0.01, 8.14], [-5.39, 1.04, 8.88], [-7.18, -0.0, 10.29], [-5.39, 1.03, 11.04], [-7.18, 2.07, 11.77], [-5.39, 1.04, 13.24], [-7.19, 2.07, 13.97], [-7.19, 0.0, 14.7], [-7.19, 2.07, 16.17], [-7.19, 0.0, 16.9], [-5.39, 1.04, 17.64], [-7.19, 0.0, 19.1], [-5.39, 1.04, 19.84], [-7.19, 2.07, 20.57], [-5.47, 0.97, 22.13], [-7.24, 2.09, 22.76], [-7.41, -0.17, 23.7], [-7.21, 2.0, 24.86], [-7.28, -0.11, 25.8], [-5.45, 1.02, 26.28], [-3.59, 2.07, 7.35], [-3.59, -0.01, 8.14], [-1.79, 1.04, 8.88], [-3.59, -0.0, 10.29], [-1.8, 1.03, 11.04], [-3.59, 2.07, 11.77], [-1.8, 1.04, 13.24], [-3.59, 2.07, 13.97], [-3.59, 0.0, 14.7], [-3.59, 2.07, 16.17], [-3.59, 0.0, 16.9], [-1.8, 1.04, 17.64], [-3.59, 0.0, 19.1], [-1.8, 1.04, 19.84], [-3.59, 2.07, 20.57], [-1.8, 1.05, 22.03], [-3.62, 2.1, 22.83], [-3.57, 0.12, 23.61], [-3.61, 2.41, 25.0], [-3.66, 0.02, 25.81], [-1.79, 1.07, 26.11], [-5.39, 5.19, 7.35], [-5.39, 3.1, 8.14], [-3.59, 4.15, 8.88], [-5.39, 3.11, 10.29], [-3.6, 4.15, 11.04], [-5.39, 5.18, 11.77], [-3.59, 4.15, 13.24], [-5.39, 5.19, 13.97], [-5.39, 3.11, 14.7], [-5.39, 5.19, 16.17], [-5.39, 3.11, 16.9], [-3.59, 4.15, 17.64], [-5.39, 3.11, 19.1], [-3.59, 4.15, 19.84], [-5.39, 5.19, 20.57], [-3.59, 4.14, 22.02], [-5.31, 5.19, 22.83], [-5.45, 3.14, 23.43], [-5.12, 5.1, 25.11], [-5.55, 3.0, 25.62], [-4.76, 3.33, 27.61], [-7.18, -4.15, 7.35], [-1.8, 9.33, 8.14], [-7.18, 4.15, 8.88], [-8.98, 3.11, 10.29], [-7.19, 4.15, 11.04], [-7.18, -4.15, 11.77], [-7.19, 4.15, 13.24], [-7.19, -4.15, 13.97], [0.0, 0.0, 14.7], [-7.19, -4.15, 16.17], [0.0, 0.0, 16.9], [-7.19, 4.15, 17.64], [0.0, 0.0, 19.1], [-7.19, 4.15, 19.84], [-7.19, -4.15, 20.57], [-7.22, 4.13, 22.02], [-7.16, -4.18, 22.71], [-0.05, -0.02, 23.51], [-7.11, -4.11, 24.79], [-1.8, 9.34, 25.68], [-7.22, 4.12, 26.22], [-1.79, 5.19, 7.35], [-1.8, 3.1, 8.14], [-7.18, -2.08, 8.88], [-1.8, 3.11, 10.29], [-7.19, -2.08, 11.04], [-1.8, 5.18, 11.77], [-7.19, -2.07, 13.24], [-1.8, 5.19, 13.97], [-1.8, 3.11, 14.7], [-1.8, 5.19, 16.17], [-1.8, 3.11, 16.9], [-7.19, -2.07, 17.64], [-1.8, 3.11, 19.1], [-7.19, -2.07, 19.84], [-1.8, 5.19, 20.57], [-7.1, -2.09, 22.04], [-1.84, 5.2, 22.71], [-1.76, 3.16, 23.43], [-2.08, 5.04, 25.39], [-1.59, 3.01, 25.5], [-7.09, -2.24, 26.43], [-1.79, -1.04, 7.35], [-3.59, 6.21, 8.14], [-1.79, 7.26, 8.88], [-3.59, 6.22, 10.29], [-1.8, 7.26, 11.04], [-1.8, -1.04, 11.77], [-1.8, 7.26, 13.24], [-1.8, -1.04, 13.97], [-3.59, 6.22, 14.7], [-1.8, -1.04, 16.17], [-3.59, 6.22, 16.9], [-1.8, 7.26, 17.64], [-3.59, 6.22, 19.1], [-1.8, 7.26, 19.84], [-1.8, -1.04, 20.57], [-1.78, 7.26, 22.0], [-1.82, -1.01, 22.79], [-3.53, 6.23, 23.47], [-1.87, -1.1, 24.95], [-3.62, 6.41, 25.83], [-1.77, 7.41, 26.43], [-5.64, -0.67, 40.56], [-2.82, -0.54, 40.29], [-7.98, 3.87, 39.19], [-1.49, 0.18, 39.11], [-4.9, -4.12, 38.34], [-4.09, 5.82, 38.26], [-4.07, -1.49, 37.82], [-3.06, 8.24, 37.76], [-5.01, -2.88, 36.73], [-4.42, 7.03, 36.67], [-6.35, -4.11, 35.79], [-5.36, 5.62, 35.68], [-5.37, -1.63, 35.33], [-2.76, -0.98, 35.24], [-8.01, 3.92, 34.28], [-1.41, 0.2, 34.21], [-6.66, 5.12, 33.31], [-4.07, 5.77, 33.23], [-4.07, -1.5, 32.82], [-3.06, 8.24, 32.7], [-4.98, -2.94, 31.83], [-4.43, 6.93, 31.79], [-6.39, -4.16, 30.84], [-5.35, 5.54, 30.74], [-5.29, -1.75, 30.25], [-2.72, -1.19, 30.21], [-7.92, 4.04, 29.38], [-1.54, 0.15, 29.34], [-4.93, -4.16, 28.5], [-3.8, 5.76, 28.02], [-0.25, 0.37, 40.56], [-6.42, 3.6, 40.29], [-2.59, 4.91, 39.19], [-5.08, 4.33, 39.11], [-1.3, 6.25, 38.34], [-5.89, 0.63, 38.26], [-7.66, 2.66, 37.82], [-4.86, 3.05, 37.76], [-8.6, 1.27, 36.73], [-6.22, 1.84, 36.67], [-2.76, 6.26, 35.79], [-7.15, 0.43, 35.68], [-1.78, 8.75, 35.33], [-6.36, 3.17, 35.24], [-2.63, 4.96, 34.28], [-5.0, 4.35, 34.21], [-1.27, 6.17, 33.28], [-5.86, 0.59, 33.17], [-7.67, 2.7, 32.79], [-4.89, 3.07, 32.69], [-8.6, 1.28, 31.81], [-6.23, 1.85, 31.73], [-2.73, 6.21, 30.81], [-7.15, 0.41, 30.67], [-1.76, 8.67, 30.21], [-6.36, 3.09, 30.04], [-2.58, 5.05, 29.36], [-4.95, 4.38, 29.05], [-1.1, 5.62, 28.14], [-5.59, -0.58, 28.09], [-3.85, 4.51, 40.56], [-1.03, 4.64, 40.29], [-4.38, -0.28, 39.19], [-6.88, -0.86, 39.11], [-3.1, 1.07, 38.34], [-0.5, 1.67, 38.26], [-2.27, 3.7, 37.82], [-6.66, -2.13, 37.76], [-3.21, 2.31, 36.73], [-0.83, 2.88, 36.67], [-4.56, 1.08, 35.79], [-1.76, 1.47, 35.68], [-3.57, 3.56, 35.33], [-0.97, 4.2, 35.24], [-4.42, -0.23, 34.28], [-6.8, -0.84, 34.21], [-3.08, 0.97, 33.26], [-0.49, 1.63, 33.21], [-2.29, 3.73, 32.8], [-6.67, -2.14, 32.7], [-3.22, 2.32, 31.78], [-0.86, 2.85, 31.77], [-4.54, 1.1, 30.71], [-1.8, 1.45, 30.66], [-3.54, 3.57, 30.22], [-0.95, 4.01, 30.09], [-4.25, -0.27, 29.46], [-6.88, -0.87, 29.4], [-3.06, 0.17, 28.01], [-0.13, 0.55, 27.98]], "largest_force_eV_per_A": 0.07}, "notes_on_the_results": {"warnings": ["The joined cell has rearranged, moving an atom of O in ZrO₂ by 1.8 Å, and another search could end elsewhere.", "The crystals have begun to react or mix, and the values include that. These atoms have lost at least half of their shortest bonds to their own crystal, and are bonded to the other: 1 O of ZrO₂ (from Zr to Mo)."]}, "run_times": ["structure search with the learned potential PET-MAD and D3 (237 atoms): 948 s on 16 vCPUs (AMD EPYC).", "r²SCAN+rVV10 potentials and edges of a bulk crystal in our DFT code (3 atoms): 3 s on 16 vCPUs (AMD EPYC).", "HSE06 band edges of a bulk crystal in our DFT code (3 atoms): 7 s on 16 vCPUs (Intel Xeon).", "r²SCAN+rVV10 relaxation of a slab in our DFT code, 3 runs (90 to 237 atoms): 99 to 2,082 s each on 16 vCPUs (AMD EPYC, Intel Xeon).", "r²SCAN+rVV10 single point of a slab in our DFT code (237 atoms): 422 s on 60 vCPUs (Intel Xeon).", "r²SCAN+rVV10 single point of a slab in our DFT code, 2 runs (90 to 147 atoms): 76 to 251 s each on 16 vCPUs (AMD EPYC)."]}